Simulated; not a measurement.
{"material": "P2₁/m ZrTe₃(001) on R-3c AlF₃(11-20)", "family": "metals on semiconductors and insulators", "design": {"substrate": "AlF3", "film": "ZrTe3", "fit": 1}, "method": "One abrupt interface between two stoichiometric slabs in vacuum, at 0 K, with the film strained to the substrate. Each crystal was relaxed beforehand in r²SCAN+rVV10 in VASP. The learned potential PET-MAD ranked its faces and endings, and with D3 chose the arrangement, and but for a ferromagnet set the film's thinning and inner displacements and each slab's far face, which DFT holds as they are. r²SCAN+rVV10 in our DFT code (PAW, 480 eV, dipole correction) relaxed up to 6 Å on each side of the interface, and the same atoms of each slab alone, for up to three pairs of endings. The values are those of the pair with the highest work of separation less what its two cuts cost in the potential. Band edges are those of the unstrained bulk crystals in HSE06, plus any spin–orbit shift from r²SCAN in VASP, lined up by the atoms' potentials in each slab's middle, and followed to the interface along any field there.", "check_against_measurements": {"summary": "The barriers were compared with published measurements on 249 pairs, whatever face was measured and with a pair's two barriers related by its measured gap, and were 0.45 eV off for electrons and 0.53 for holes (root mean square), with the largest misses on wide gaps. Their differences between two substrates under one metal beat predicting none, though for electrons only narrowly without the gaps of over 5 eV, but those between two metals on one substrate didn't: they were 0.44 eV off against 0.38, though 70% of those measured at 0.2 eV or more had the right sign. The works were compared with those of 62 pairs, mostly from liquid drops on ceramics or glass and then raised by 28% (the median by which the solid metals' calculated surface energies exceed their liquids' measured surface tensions), and were 0.76 J/m² too high on average, most of all on nitrides, SiC and diamond, and their differences were worse than predicting none (1.04 against 0.54 J/m²). The dipole is unchecked. Where two metals' barriers were calculated to differ by 0.65 eV or more, the measured difference was typically a third of that, so a ranking of metals is the calculation's, and may not hold in real contacts. The 25 electron barriers that were calculated at 0.6 eV or less, with 1.5 eV or more for holes, were 0.5 eV too low on average. About a fifth of the library was added after this comparison: most of its magnets, ordered alloys and semimetals, every crystal of over 24 atoms, and those with Pr, Nd or a noble gas. Eleven electron barriers with those metals, seven of them Cr's, were then 0.77 eV off, or 0.43 without Cr on BN, which was 2.2 eV too low. Three more were stopped unfinished.", "properties": {"electron barrier": {"bar": "missed, with an error in a change of substrate of 0.63 eV, against a bar of 0.40 and 1.31 for predicting no change", "least_change_taken_as_resolved": "0.65 eV"}, "hole barrier": {"bar": "missed, with an error in a change of substrate of 0.80 eV, against a bar of 0.40 and 1.71 for predicting no change", "least_change_taken_as_resolved": "0.8 eV"}}, "failed": {"a barrier's change between two metals on one substrate": "an error of 0.44 eV, against a bar of 0.40 and 0.38 for predicting no change", "work of separation": "an error in a change of 1.04 J/m², against a bar of 0.45 and 0.54 for predicting no change"}}, "known_limit": "Against measurements of liquid metals on crystals with a gap, this method's works of separation did worse than predicting no change. They are those of ideal, clean faces, and can be many times the measured ones, above all on diamond, SiC and nitrides. Our DFT code often warns that a k-mesh, which is shifted off Γ, lacks the crystal's symmetry. For 107 bulk crystals with that warning, the HSE06 gaps were within 0.1 eV of VASP's. Its effect on the slabs is untested.", "warnings": ["Nothing tests whether the two crystals would react, or whether this interface could be grown. Other faces, endings or oxygen contents can give very different values."], "substrate": {"formula": "AlF3", "space_group": "R-3c", "lattice_lengths_A": [4.795, 4.795, 12.48], "face": "(11-20)", "cells_in_the_ending": 1, "outer_planes_before_relaxing": "F₂, F at 0.5 Å, Al₂ at 1.0 Å, F at 1.4 Å", "hse06_gap_eV": 10.75, "spin_orbit_coupling_included": false, "bare_ionisation_energy_eV": 13.93, "bare_electron_affinity_eV": 3.18}, "film": {"formula": "ZrTe3", "space_group": "P2_1/m", "lattice_lengths_A": [5.916, 3.972, 10.22], "face": "(001)", "cells_in_the_ending": 1, "outer_planes_before_relaxing": "Te₂, Zr at 1.7 Å, Te at 2.9 Å", "bare_work_function_eV": 5.02}, "fit": "3 cells of ZrTe₃(001) on 2 of AlF₃(11-20), with [1-10] along [2-201], in 69.1 Å² and 176 atoms; the film is strained by +0.9% and −2.9% in the plane and +0.8% along its normal", "values": {"electron_barrier_eV": 2.09, "hole_barrier_eV": 8.65, "work_of_separation_J_per_m2": 0.23, "shortest_distance_across_A": 3.41, "interface_dipole_eV": -0.25}, "standard_errors": {}, "definitions": {"electron_barrier_eV": "The substrate's conduction edge less the Fermi level.", "hole_barrier_eV": "The Fermi level less the substrate's valence edge.", "work_of_separation_J_per_m2": "The energy to part the interface into two relaxed slabs, with the film still strained.", "shortest_distance_across_A": "The shortest distance between an atom of the substrate and one of the film.", "interface_dipole_eV": "How far joining raises the film's levels against the substrate's, from where a common vacuum level puts them."}, "search": ["the learned potential PET-MAD, with D3's dispersion, relaxed 32 placings, and has a work of separation of 0.33 J/m² for this one", "AlF₃ ends, before relaxing and in one cell of its face, in F₂, F at 0.5 Å, Al₂ at 1.0 Å, F at 1.4 Å", "ZrTe₃ ends, before relaxing and in one cell of its face, in Te₂, Zr at 1.7 Å, Te at 2.9 Å"], "other_endings": [], "bonding": "shortest distance across 3.41 Å (Te–F, the film's atom first); contacts within 1.17 times their covalent radii and 0.7 Å of both atoms' shortest: none", "structure": {"cell_A": [[0.395, 6.914, 0.0], [-9.994, 0.0, 0.0], [0.0, 0.0, 53.76]], "symbols": "F F F Al Al F F F F F F Al Al F F F F F F Al Al F F F F F F Al Al F F F F F F Al Al F F F F F F Al Al F F F F F F Al Al F F F F F F Al Al F F F F F F Al Al F F F F F F Al Al F F F F F F Al Al F F F F F F Al Al F F F F F F Al Al F F F F F F Al Al F F F F F F Al Al F F F F F F Al Al F F F Te Te Zr Te Te Zr Te Te Te Te Zr Te Te Zr Te Te Te Te Zr Te Te Zr Te Te Te Te Zr Te Te Zr Te Te Te Te Zr Te Te Zr Te Te Te Te Zr Te Te Zr Te Te", "substrate_atoms": 128, "positions_from_the_learned_potential_A": [[-1.77, 2.94, 7.37], [-3.38, 0.5, 7.55], [-2.17, 5.19, 8.41], [-2.55, 0.02, 8.89], [-2.27, 3.44, 8.85], [-2.35, 1.73, 9.49], [-3.82, 3.76, 9.67], [-0.57, 6.61, 9.67], [-3.14, 6.53, 10.29], [-1.23, 3.81, 10.23], [-9.88, 1.72, 10.73], [-9.77, 3.45, 11.19], [-0.02, 0.0, 11.2], [0.29, 5.18, 11.66], [-1.51, 0.34, 12.13], [-3.29, 3.12, 12.13], [-0.81, 3.11, 12.64], [-4.01, 0.34, 12.66], [-2.2, 5.19, 13.12], [-2.5, 0.0, 13.6], [-2.3, 3.46, 13.6], [-2.4, 1.73, 14.09], [-3.78, 3.81, 14.56], [-0.62, 6.56, 14.56], [-3.12, 6.56, 15.04], [-1.28, 3.81, 15.04], [0.1, 1.73, 15.51], [0.2, 3.46, 16.0], [-0.0, 0.0, 16.0], [0.3, 5.19, 16.48], [-1.48, 0.35, 16.96], [-3.32, 3.11, 16.96], [-0.82, 3.11, 17.44], [-3.98, 0.35, 17.44], [-2.2, 5.19, 17.91], [-2.5, 0.0, 18.4], [-2.3, 3.46, 18.4], [-2.4, 1.73, 18.88], [-3.78, 3.81, 19.35], [-0.62, 6.56, 19.35], [-3.12, 6.56, 19.84], [-1.28, 3.81, 19.84], [0.1, 1.73, 20.31], [0.2, 3.46, 20.79], [-0.0, 0.0, 20.79], [0.3, 5.19, 21.31], [-1.5, 0.35, 21.75], [-3.29, 3.1, 21.76], [-0.78, 3.11, 22.29], [-4.02, 0.34, 22.29], [-2.2, 5.18, 22.76], [-2.52, 0.01, 23.18], [-2.28, 3.44, 23.19], [-2.4, 1.73, 23.69], [-3.75, 3.84, 24.14], [-0.65, 6.53, 24.13], [-3.06, 6.62, 24.76], [-1.34, 3.75, 24.76], [0.1, 1.72, 24.9], [-4.78, 3.45, 25.49], [-5.04, 0.02, 25.48], [-4.7, 5.19, 25.99], [-0.72, 0.5, 26.93], [-4.11, 2.95, 26.94], [-6.76, 2.94, 7.37], [-8.38, 0.5, 7.55], [-7.17, 5.19, 8.41], [-7.54, 0.02, 8.89], [-7.26, 3.44, 8.85], [-7.35, 1.73, 9.49], [-8.81, 3.76, 9.67], [-5.57, 6.61, 9.67], [-8.14, 6.53, 10.29], [-6.23, 3.81, 10.23], [-4.88, 1.72, 10.73], [-4.78, 3.45, 11.19], [-5.02, 0.0, 11.2], [-4.71, 5.18, 11.66], [-6.51, 0.34, 12.13], [-8.29, 3.12, 12.13], [-5.8, 3.11, 12.64], [-9.0, 0.34, 12.66], [-7.2, 5.19, 13.12], [-7.5, 0.0, 13.6], [-7.3, 3.46, 13.6], [-7.4, 1.73, 14.09], [-8.78, 3.81, 14.56], [-5.62, 6.56, 14.56], [-8.12, 6.56, 15.04], [-6.28, 3.81, 15.04], [-4.9, 1.73, 15.51], [-4.8, 3.46, 16.0], [-5.0, 0.0, 16.0], [-4.7, 5.19, 16.48], [-6.48, 0.35, 16.96], [-8.31, 3.11, 16.96], [-5.82, 3.11, 17.44], [-8.98, 0.35, 17.44], [-7.2, 5.19, 17.91], [-7.5, 0.0, 18.4], [-7.3, 3.46, 18.4], [-7.4, 1.73, 18.88], [-8.78, 3.81, 19.35], [-5.62, 6.56, 19.35], [-8.12, 6.56, 19.84], [-6.28, 3.81, 19.84], [-4.9, 1.73, 20.31], [-4.8, 3.46, 20.79], [-5.0, 0.0, 20.79], [-4.7, 5.19, 21.31], [-6.51, 0.36, 21.74], [-8.29, 3.09, 21.74], [-5.77, 3.12, 22.29], [-9.02, 0.34, 22.29], [-7.2, 5.19, 22.74], [-7.52, 0.01, 23.17], [-7.28, 3.45, 23.17], [-7.4, 1.73, 23.68], [-8.76, 3.84, 24.1], [-5.64, 6.53, 24.1], [-8.05, 6.61, 24.75], [-6.35, 3.76, 24.75], [-4.89, 1.73, 24.89], [-9.74, 3.44, 25.48], [-0.03, 0.01, 25.5], [-9.7, 5.18, 25.99], [-5.83, 0.51, 26.86], [-8.94, 2.95, 26.86], [-2.07, 5.29, 46.39], [-0.81, 0.64, 46.34], [-3.25, 0.65, 44.68], [-1.44, 2.96, 43.51], [-1.25, 6.41, 42.46], [-9.84, 1.8, 41.3], [-2.29, 1.81, 39.62], [-3.84, 6.37, 39.55], [-1.24, 6.39, 36.22], [0.04, 1.71, 36.15], [-2.41, 1.72, 34.48], [-3.82, 6.34, 33.34], [-0.81, 0.58, 32.27], [-2.21, 5.18, 31.14], [-1.41, 2.95, 29.35], [-3.4, 0.52, 29.39], [-5.67, 0.68, 46.39], [-4.01, 2.94, 46.34], [-6.44, 2.95, 44.68], [-4.64, 5.27, 43.51], [-4.85, 1.8, 42.46], [-3.05, 4.11, 41.3], [-5.49, 4.12, 39.62], [-7.43, 1.76, 39.55], [-4.84, 1.78, 36.22], [-3.16, 4.01, 36.15], [-5.61, 4.03, 34.48], [-7.41, 1.73, 33.33], [-4.01, 2.87, 32.27], [-5.8, 0.58, 31.11], [-4.61, 5.21, 29.45], [-6.61, 2.85, 29.4], [-8.87, 2.99, 46.39], [-7.21, 5.25, 46.34], [-9.64, 5.26, 44.68], [-8.24, 0.66, 43.51], [-8.05, 4.11, 42.46], [-6.25, 6.41, 41.3], [-8.69, 6.42, 39.62], [-0.64, 4.06, 39.55], [-8.04, 4.08, 36.22], [-6.36, 6.32, 36.15], [-8.81, 6.33, 34.48], [-0.61, 4.02, 33.34], [-7.21, 5.18, 32.26], [-9.01, 2.86, 31.11], [-8.19, 0.61, 29.36], [0.2, 5.17, 29.49]], "relaxed_positions_A": [[-1.77, 2.94, 7.37], [-3.38, 0.5, 7.55], [-2.17, 5.19, 8.41], [-2.55, 0.02, 8.89], [-2.27, 3.44, 8.85], [-2.35, 1.73, 9.49], [-3.82, 3.76, 9.67], [-0.57, 6.61, 9.67], [-3.14, 6.53, 10.29], [-1.23, 3.81, 10.23], [-9.88, 1.72, 10.73], [-9.77, 3.45, 11.19], [-0.02, 0.0, 11.2], [0.29, 5.18, 11.66], [-1.51, 0.34, 12.13], [-3.29, 3.12, 12.13], [-0.81, 3.11, 12.64], [-4.01, 0.34, 12.66], [-2.2, 5.19, 13.12], [-2.5, 0.0, 13.6], [-2.3, 3.46, 13.6], [-2.4, 1.73, 14.09], [-3.78, 3.81, 14.56], [-0.62, 6.56, 14.56], [-3.12, 6.56, 15.04], [-1.28, 3.81, 15.04], [0.1, 1.73, 15.51], [0.2, 3.46, 16.0], [0.0, 0.0, 16.0], [0.3, 5.19, 16.48], [-1.48, 0.35, 16.96], [-3.32, 3.11, 16.96], [-0.82, 3.11, 17.44], [-3.98, 0.35, 17.44], [-2.2, 5.19, 17.91], [-2.5, 0.0, 18.4], [-2.3, 3.46, 18.4], [-2.4, 1.73, 18.88], [-3.78, 3.81, 19.35], [-0.62, 6.56, 19.35], [-3.12, 6.56, 19.84], [-1.28, 3.81, 19.84], [0.1, 1.73, 20.31], [0.2, 3.46, 20.79], [0.0, 0.0, 20.79], [0.3, 5.18, 21.28], [-1.5, 0.34, 21.74], [-3.3, 3.11, 21.74], [-0.79, 3.12, 22.26], [-4.0, 0.34, 22.26], [-2.2, 5.19, 22.74], [-2.52, 0.01, 23.2], [-2.28, 3.45, 23.2], [-2.4, 1.73, 23.66], [-3.75, 3.83, 24.12], [-0.65, 6.54, 24.12], [-3.08, 6.62, 24.73], [-1.32, 3.75, 24.73], [0.1, 1.72, 24.88], [-4.76, 3.45, 25.51], [-5.07, 0.02, 25.49], [-4.71, 5.19, 25.97], [-0.84, 0.52, 26.86], [-3.97, 2.94, 26.86], [-6.76, 2.94, 7.37], [-8.38, 0.5, 7.55], [-7.17, 5.19, 8.41], [-7.54, 0.02, 8.89], [-7.26, 3.44, 8.85], [-7.35, 1.73, 9.49], [-8.81, 3.76, 9.67], [-5.57, 6.61, 9.67], [-8.14, 6.53, 10.29], [-6.23, 3.81, 10.23], [-4.88, 1.72, 10.73], [-4.78, 3.45, 11.19], [-5.02, 0.0, 11.2], [-4.71, 5.18, 11.66], [-6.51, 0.34, 12.13], [-8.29, 3.12, 12.13], [-5.8, 3.11, 12.64], [-9.0, 0.34, 12.66], [-7.2, 5.19, 13.12], [-7.5, 0.0, 13.6], [-7.3, 3.46, 13.6], [-7.4, 1.73, 14.09], [-8.78, 3.81, 14.56], [-5.62, 6.56, 14.56], [-8.12, 6.56, 15.04], [-6.28, 3.81, 15.04], [-4.9, 1.73, 15.51], [-4.8, 3.46, 16.0], [-5.0, 0.0, 16.0], [-4.7, 5.19, 16.48], [-6.48, 0.35, 16.96], [-8.31, 3.11, 16.96], [-5.82, 3.11, 17.44], [-8.98, 0.35, 17.44], [-7.2, 5.19, 17.91], [-7.5, 0.0, 18.4], [-7.3, 3.46, 18.4], [-7.4, 1.73, 18.88], [-8.78, 3.81, 19.35], [-5.62, 6.56, 19.35], [-8.12, 6.56, 19.84], [-6.28, 3.81, 19.84], [-4.9, 1.73, 20.31], [-4.8, 3.46, 20.79], [-5.0, 0.0, 20.79], [-4.7, 5.19, 21.28], [-6.51, 0.35, 21.73], [-8.29, 3.11, 21.73], [-5.79, 3.12, 22.26], [-9.0, 0.33, 22.26], [-7.2, 5.18, 22.72], [-7.51, 0.0, 23.19], [-7.28, 3.45, 23.19], [-7.4, 1.73, 23.66], [-8.77, 3.84, 24.08], [-5.63, 6.53, 24.08], [-8.06, 6.62, 24.72], [-6.33, 3.76, 24.72], [-4.89, 1.73, 24.89], [-9.73, 3.44, 25.49], [-0.04, 0.01, 25.51], [-9.69, 5.18, 25.96], [-5.99, 0.52, 26.76], [-8.81, 2.93, 26.76], [-2.07, 5.29, 46.37], [-0.8, 0.64, 46.32], [-3.24, 0.65, 44.66], [-1.44, 2.96, 43.49], [-1.25, 6.41, 42.44], [-9.84, 1.8, 41.28], [-2.28, 1.81, 39.61], [-3.83, 6.37, 39.53], [-1.24, 6.38, 36.21], [0.05, 1.71, 36.14], [-2.4, 1.72, 34.46], [-3.81, 6.34, 33.32], [-0.81, 0.57, 32.23], [-2.21, 5.18, 31.09], [-1.43, 2.9, 29.33], [-3.38, 0.55, 29.34], [-5.66, 0.68, 46.37], [-4.0, 2.94, 46.32], [-6.44, 2.95, 44.66], [-4.64, 5.26, 43.49], [-4.84, 1.8, 42.44], [-3.04, 4.11, 41.28], [-5.48, 4.12, 39.61], [-7.43, 1.76, 39.53], [-4.83, 1.78, 36.21], [-3.15, 4.01, 36.14], [-5.6, 4.03, 34.46], [-7.4, 1.73, 33.31], [-4.0, 2.87, 32.23], [-5.8, 0.58, 31.07], [-4.63, 5.19, 29.45], [-6.59, 2.86, 29.36], [-8.86, 2.99, 46.37], [-7.2, 5.25, 46.32], [-9.64, 5.26, 44.66], [-8.23, 0.66, 43.49], [-8.04, 4.11, 42.44], [-6.24, 6.41, 41.28], [-8.68, 6.42, 39.61], [-0.63, 4.06, 39.53], [-8.03, 4.08, 36.21], [-6.35, 6.32, 36.14], [-8.8, 6.33, 34.46], [-0.61, 4.03, 33.32], [-7.21, 5.18, 32.23], [-9.01, 2.87, 31.07], [-8.21, 0.59, 29.36], [0.22, 5.17, 29.45]], "largest_force_eV_per_A": 0.099}, "run_times": ["structure search with the learned potential PET-MAD and D3 (176 atoms): 777 s on 16 vCPUs (AMD EPYC).", "r²SCAN+rVV10 potentials and edges of a bulk crystal in our DFT code (8 atoms): 9 s on 16 vCPUs (AMD EPYC).", "HSE06 band edges of a bulk crystal in our DFT code (8 atoms): 10 s on 16 vCPUs (Intel Xeon).", "r²SCAN+rVV10 relaxation of a slab in our DFT code, 3 runs (48 to 176 atoms): 44 to 484 s each on 16 vCPUs (AMD EPYC, Intel Xeon).", "r²SCAN+rVV10 single point of a slab in our DFT code (176 atoms): 248 s on 60 vCPUs (AMD EPYC).", "r²SCAN+rVV10 single point of a slab in our DFT code, 2 runs (48 to 128 atoms): 86 to 299 s each on 16 vCPUs (AMD EPYC, Intel Xeon)."]}